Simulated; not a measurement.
{"title": "Ordered monolayers of R–PO(OH)₂ (R = undec-10-enyl) on bare α-Al₂O₃(0001)", "method": "Plane-wave PAW DFT in VASP 6.6.1, at 0 K with no vibrations. rev-vdW-DF2 relaxed the structures, and r²SCAN+rVV10, optB88-vdW and BEEF-vdW are single points on those. The three vdW-DFs use VASP's recommended PAW datasets at 500 eV, and r²SCAN+rVV10 harder ones at 600 eV. The single points have real-space projectors, a dipole correction and on a metal a finer mesh of k-points than the relaxations. Smearing is Gaussian, of 0.15 eV on a metal and otherwise 0.03, and energies are extrapolated to none. At each density, rigid molecules with extended chains were packed from random starts, the learned potential PET-MAD-S with D3 relaxed and varied the best of those, and DFT relaxed the lowest few. The free molecule is the lowest of up to four conformers, with its chain extended. A second search on the potential began from the lowest arrangements of the heads and their protons that it had found with ethyl tails.", "known_errors": "This kind of calculation missed our marks against measured monolayers, each of which was compared at its measured density, or else at the one with the lowest energy per molecule. For 33 layers the change of work function was off by 0.5 to 0.6 eV (69 to 87%, by the functional), mostly too negative, which is about as poor as guessing one value. Only 8 of those were measured from a clean face, and there rev-vdW-DF2 was off by 0.4 eV (56%). The tilts of 22 were off by 23° (109%), mostly too large. The thicknesses of 13 were off by 18%, and the densities of 18 by 19%, both mostly too small. The energies are unchecked. A second, harder search of 55 random layers found a packing over 0.1 eV lower for 3 of them, by up to 0.3 eV (16%). It moved their changes of work function, which depend strongly on the packing, by about 0.14 eV (12%) on average, and by up to 1.6 eV. Finer k-points moved 16 layers' energies by at most 0.02 eV (0.3% on average). The layer is a perfect crystal with at most three molecules in its cell, on a flat face. So small a cell can space the heads unevenly, which overstates a layer's crowding. A real layer has disordered chains, domains and pinholes, and may rebuild the face, as thiolates do on Cu, Ag and Au by binding adatoms. The search started from the stated form of the head, with acidic protons free to move, so another form may be lower. No barrier to forming the layer, or to its falling apart, was calculated. The energies leave out the entropy that a gas loses on binding, and any solvent, so they don't by themselves say which density forms. ", "face": {"name": "bare α-Al₂O₃(0001)", "made": "The slab was cut from the bulk crystal, with 4 Al–O₃–Al layers, of which the lowest is held. Its back is bare and relaxed. It keeps the lattice constants of r²SCAN+rVV10, and was relaxed again in each layer's own cell."}, "molecule": {"formula": "C₁₁H₂₃O₃P", "smiles": "OP(=O)(O)CCCCCCCCCC=C", "R": "undec-10-enyl"}, "equation": "R–PO(OH)₂ → RPO₃H* + H*", "notation": "* marks what is on the face, and a negative energy is downhill from the clean face and the gas. The H* is on one of the face's anions. A tilt is from the face's normal, and the thickness runs from the clean face's highest atom to each molecule's highest, both other than H, and is averaged over the cell's molecules. The change of work function is that of the vacuum level over the face, against that under the slab. It leaves out band bending.", "layers": [{"molecules_per_nm²": 5.11, "area_per_molecule_Å²": 19.6, "molecules_in_the_cell": 1, "k_points": "4×4", "energy_of_the_equation_per_molecule_eV": {"rev-vdW-DF2": -4.18, "r²SCAN+rVV10": -4.54, "optB88-vdW": -4.74, "BEEF-vdW": -3.36}, "energy_per_area_in_rev-vdW-DF2_eV_per_nm²": -21.4, "change_of_work_function_eV": {"rev-vdW-DF2": 0.24, "r²SCAN+rVV10": 0.39, "optB88-vdW": 0.25, "BEEF-vdW": 0.39}, "tilt_of_each_tail_degrees": [31], "thickness_Å": 15.0, "gauche_bonds_within_the_cell's_tails": 0, "each_molecule's_bonds_to_the_face_Å": ["O–Al 1.81, O–Al 1.84, O–Al 1.87"], "packings_relaxed_with_the_potential": 237, "DFT's_other_packings_above_it_eV_per_molecule": [0.01, 0.06], "notes_on_the_results": {"doubts": ["Protons moved as it relaxed. In each cell the molecules have given 2 to the face, where by the equation they give 1. The values are of the relaxed structure.", "One of the face's Al has moved by 1.9 Å under the layer, and the values include that change of the face."]}}, {"molecules_per_nm²": 3.41, "area_per_molecule_Å²": 29.3, "molecules_in_the_cell": 2, "k_points": "2×4", "energy_of_the_equation_per_molecule_eV": {"rev-vdW-DF2": -4.33, "r²SCAN+rVV10": -4.53, "optB88-vdW": -4.83, "BEEF-vdW": -4.04}, "energy_per_area_in_rev-vdW-DF2_eV_per_nm²": -14.8, "change_of_work_function_eV": {"rev-vdW-DF2": 0.66, "r²SCAN+rVV10": 0.77, "optB88-vdW": 0.66, "BEEF-vdW": 0.76}, "tilt_of_each_tail_degrees": [49, 52], "thickness_Å": 12.3, "gauche_bonds_within_the_cell's_tails": 0, "each_molecule's_bonds_to_the_face_Å": ["O–Al 1.74", "O–Al 1.79, O–Al 1.81, O–Al 1.82"], "packings_relaxed_with_the_potential": 480, "DFT's_other_packings_above_it_eV_per_molecule": [0.06, 0.08, 0.13, 0.22], "notes_on_the_results": {"doubts": ["Protons moved as it relaxed. In each cell the molecules have given 3 to the face, where by the equation they give 2. The values are of the relaxed structure.", "One of the face's Al has moved by 1.9 Å under the layer, and the values include that change of the face."]}}, {"molecules_per_nm²": 2.56, "area_per_molecule_Å²": 39.1, "molecules_in_the_cell": 1, "k_points": "2×4", "energy_of_the_equation_per_molecule_eV": {"rev-vdW-DF2": -5.01, "r²SCAN+rVV10": -5.3, "optB88-vdW": -5.49, "BEEF-vdW": -4.61}, "energy_per_area_in_rev-vdW-DF2_eV_per_nm²": -12.8, "change_of_work_function_eV": {"rev-vdW-DF2": -0.28, "r²SCAN+rVV10": -0.2, "optB88-vdW": -0.28, "BEEF-vdW": -0.2}, "tilt_of_each_tail_degrees": [64], "thickness_Å": 9.8, "gauche_bonds_within_the_cell's_tails": 0, "each_molecule's_bonds_to_the_face_Å": ["O–Al 1.79, O–Al 1.82, O–Al 1.85"], "packings_relaxed_with_the_potential": 240, "notes_on_the_results": {"doubts": ["Protons moved as it relaxed. In each cell the molecules have given 2 to the face, where by the equation they give 1. The values are of the relaxed structure.", "One of the face's Al has moved by 2.0 Å under the layer, and the values include that change of the face."]}}], "between_the_densities": {"molecules_per_nm²_with_the_lowest_energy_per_molecule": {"rev-vdW-DF2": 2.56, "r²SCAN+rVV10": 2.56, "optB88-vdW": 2.56, "BEEF-vdW": 2.56}, "one_density_is_within_0.05_eV_of_the_lowest_in_every_method": true, "energy_of_each_added_molecule_eV": {"from 2.56 to 3.41 per nm²": {"rev-vdW-DF2": -2.3, "r²SCAN+rVV10": -2.2, "optB88-vdW": -2.9, "BEEF-vdW": -2.3}, "from 3.41 to 5.11 per nm²": {"rev-vdW-DF2": -3.9, "r²SCAN+rVV10": -4.6, "optB88-vdW": -4.6, "BEEF-vdW": -2.0}}, "note": "An added molecule's energy is a small difference between two layers, which magnifies their errors several times."}, "structure_of_one_layer": {"molecules_per_nm²": 5.11, "cell_Å": [[4.491, -1.556, 0.0], [-0.898, 4.668, 0.0], [0.0, 0.0, 42.0]], "atoms_Å": ["Al 0.00 0.00 1.00 held", "O 2.92 -0.97 1.14 held", "O 3.87 1.45 1.14 held", "O 1.30 1.07 1.14 held", "Al 0.90 2.59 2.00 held", "Al 2.70 0.52 2.30", "O 0.62 4.04 3.30", "O -0.22 1.62 3.29", "O 2.30 2.11 3.31", "Al 0.01 0.00 4.18", "Al 0.90 2.58 4.64", "O -0.61 3.21 5.50", "O 1.08 0.94 5.49", "O 2.20 3.60 5.51", "Al 2.68 0.54 6.39", "Al -0.07 -0.08 6.79", "O 2.43 1.91 7.62", "O 1.56 -0.35 7.69", "O 4.21 -0.11 7.79", "Al 1.52 1.19 9.03", "O 4.06 3.22 10.13", "P 4.22 1.73 10.49", "O 3.01 0.87 10.06", "O 5.51 1.18 9.84", "C 4.37 1.52 12.26", "C 5.57 2.22 12.90", "C 5.79 1.75 14.34", "C 6.96 2.40 15.06", "C 7.15 1.86 16.48", "C 8.30 2.50 17.25", "C 8.45 1.93 18.66", "C 9.56 2.59 19.47", "C 9.65 2.03 20.90", "C 10.68 2.72 21.74", "C 10.42 3.43 22.84", "H 3.65 -0.17 8.61", "H 4.46 0.43 12.40", "H 3.42 1.83 12.74", "H 6.47 2.03 12.29", "H 5.41 3.32 12.88", "H 4.86 1.91 14.93", "H 5.94 0.65 14.33", "H 7.89 2.24 14.48", "H 6.81 3.49 15.10", "H 6.21 2.00 17.05", "H 7.31 0.76 16.43", "H 8.14 3.59 17.30", "H 9.24 2.36 16.68", "H 7.50 2.04 19.20", "H 8.64 0.84 18.60", "H 9.37 3.68 19.53", "H 10.53 2.47 18.96", "H 9.90 0.95 20.84", "H 8.67 2.10 21.39", "H 11.72 2.64 21.39", "H 9.40 3.54 23.22", "H 11.21 3.93 23.40", "H 1.75 -1.27 7.98"]}, "run_times": ["rev-vdW-DF2 relaxation of a molecule in VASP, with the learned potential PET-MAD-S choosing the steps, 3 runs (38 atoms): 414 to 546 s each on 32 vCPUs (AMD EPYC, Intel Xeon).", "single points of a molecule in VASP, in rev-vdW-DF2, optB88-vdW, BEEF-vdW (38 atoms): 464 s on 32 vCPUs (AMD EPYC).", "single points of a molecule in VASP, in r²SCAN+rVV10 (38 atoms): 563 s on 32 vCPUs (AMD EPYC).", "search over packings with the learned potential PET-MAD-S and D3, 54 runs (33 to 78 atoms): 109 to 549 s each on 16 vCPUs (AMD EPYC, Intel Xeon).", "rev-vdW-DF2 relaxation in VASP, with the learned potential PET-MAD-S choosing the steps, 11 runs (58 to 136 atoms): 644 to 4,779 s each on 32 vCPUs (AMD EPYC, Intel Xeon).", "rev-vdW-DF2 relaxation in VASP, with the learned potential PET-MAD-S choosing the steps, 4 runs (20 to 40 atoms): 443 to 2,090 s each on 16 vCPUs (AMD EPYC).", "single points in VASP, in rev-vdW-DF2, optB88-vdW, BEEF-vdW, 4 runs (58 to 136 atoms): 421 to 2,159 s each on 32 vCPUs (AMD EPYC).", "single points in VASP, in r²SCAN+rVV10, 6 runs (20 to 136 atoms): 375 to 1,495 s each on 32 vCPUs (AMD EPYC, Intel Xeon).", "single points in VASP, in rev-vdW-DF2, with spin, 3 runs (58 to 136 atoms): 269 to 959 s each on 32 vCPUs (AMD EPYC).", "single points in VASP, in rev-vdW-DF2, optB88-vdW, BEEF-vdW, 2 runs (20 to 40 atoms): 427 to 728 s each on 16 vCPUs (AMD EPYC).", "search over packings with the learned potential PET-MAD-S and D3, 27 runs (86 to 136 atoms): 669 to 2,319 s each on 32 vCPUs (AMD EPYC, Intel Xeon)."]}